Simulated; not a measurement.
{"material": "I222 Ag₂BaSnS₄(001) on F-43m HoAuSn(110)", "family": "junctions of semiconductors and insulators", "design": {"substrate": "HoAuSn", "film": "Ag2BaSnS4", "fit": 1}, "method": "One abrupt interface between two stoichiometric slabs in vacuum, at 0 K, with the film strained to the substrate. Indices are on the axes of each space group's standard setting. Each crystal was relaxed beforehand in r²SCAN+rVV10 in VASP. The learned potential PET-MAD ranked its faces and endings, and with D3 chose the arrangement, and but for magnetic metals and some other magnets set the film's thinning and inner displacements and each slab's far face, which DFT holds as they are. r²SCAN+rVV10 in our DFT code (PAW, 480 eV, dipole correction) relaxed up to 6 Å on each side of the interface, and the same atoms of each slab alone, for up to three pairs of endings. The values are those of the pair with the highest work of separation less the cost of its two cuts, which is the potential's less what the bare slabs gain in DFT. Band edges are those of the unstrained bulk crystals in HSE06, plus any spin–orbit shift from r²SCAN in VASP, lined up by the atoms' potentials in each slab's middle, and followed to the interface along any field there.", "check_against_measurements": {"summary": "The valence offsets were compared with published measurements on 103 pairs, whatever face was measured, and the conduction offsets on 40, many of them derived from measured gaps. They were 0.91 and 0.93 eV off (root mean square). Half of the valence offsets were within 0.38 eV, but 19 missed by over 1 eV, and the worst by 3.9 eV. Sorted afterwards, those with a face that is said to be made neutral by a partly filled plane, or with a warning of a field, did no better than predicting no change, and those with a gap of over 6 eV were about 1.2 eV off. The work and the dipole are unchecked. About a fifth of the library was added after this comparison: most of its magnets, ordered alloys and semimetals, every crystal of over 24 atoms, and those with Pr, Nd or a noble gas.", "properties": {"valence offset": {"bar": "missed, with a mean error in a change of 0.92 eV, against a bar of 0.35 and 1.76 for predicting no change", "least_change_taken_as_resolved": "0.95 eV"}, "conduction offset": {"bar": "missed, with a mean error in a change of 0.70 eV, against a bar of 0.35 and 1.42 for predicting no change", "least_change_taken_as_resolved": "0.95 eV"}}}, "known_limit": "Where our DFT code holds a lanthanide's 4f shell in the core, it uses pslibrary's PAW files with an added f projector. That projector was set by agreement with VASP, so a repeat in VASP isn't wholly independent.", "warnings": ["The 4f electrons of Ho are held in the core, as for a trivalent atom, by pslibrary's PAW files with an added f projector that was set by agreement with VASP.", "Nothing tests how far the two crystals would react in time, or whether this interface could be grown. Other faces, endings or oxygen contents can give very different values."], "caution": "Some of these results are doubtful; see the notes after them.", "substrate": {"formula": "HoAuSn", "space_group": "F-43m", "lattice_lengths_A": [6.638, 6.638, 6.638], "face": "(110)", "cells_in_the_ending": 1, "outer_planes_before_relaxing": "HoAuSn, HoAuSn at 2.3 Å", "on_the_relaxed_bare_face": "each element's outermost atom lies at a depth of 0.0 Å for Sn, 0.2 Å for Ho and 0.3 Å for Au", "hse06_gap_eV": 0.04, "r2scan_rvv10_gap_without_spin_orbit_coupling_eV": 0.12, "spin_orbit_coupling_included": true, "bare_ionisation_energy_eV": 3.95, "bare_electron_affinity_eV": 3.91}, "film": {"formula": "Ag2BaSnS4", "space_group": "I222", "lattice_lengths_A": [6.845, 7.15, 8.089], "face": "(001)", "cells_in_the_ending": 1, "outer_planes_before_relaxing": "AgS₂, BaSn at 1.5 Å, AgS₂ at 3.0 Å", "on_the_relaxed_bare_face": "each element's outermost atom lies at a depth of 0.0 Å for S, 0.0 Å for Ag, 1.3 Å for Sn and 1.6 Å for Ba", "note": "The lattice lengths are the unstrained crystal's, and the bare levels the strained film's.", "hse06_gap_eV": 1.32, "r2scan_rvv10_gap_without_spin_orbit_coupling_eV": 0.72, "spin_orbit_coupling_included": true, "bare_ionisation_energy_eV": 5.22, "bare_electron_affinity_eV": 3.9}, "fit": "2 cells of Ag₂BaSnS₄(001) on 3 of HoAuSn(110), with [100] along [001], in 93.5 Å² and 186 atoms; the film is strained by −1.5% and −3.0% in the plane and +3.1% along its normal", "values": {"valence_offset_eV": -0.77, "conduction_offset_eV": 0.51, "work_of_separation_J_per_m2": 1.61, "shortest_distance_across_A": 2.61, "interface_dipole_eV": 0.49, "alignment": "straddling (type I), with the lower conduction edge in HoAuSn and the higher valence edge in HoAuSn"}, "standard_errors": {}, "definitions": {"valence_offset_eV": "The film's valence edge less the substrate's.", "conduction_offset_eV": "The film's conduction edge less the substrate's.", "work_of_separation_J_per_m2": "The energy to part the interface into two relaxed slabs, with the film still strained.", "shortest_distance_across_A": "The shortest distance between an atom of the substrate and one of the film.", "interface_dipole_eV": "How far joining raises the film's levels against the substrate's, from where a common vacuum level puts them."}, "search": ["the learned potential PET-MAD, with D3's dispersion, relaxed 32 placings, and has a work of separation of 1.43 J/m² for this one", "HoAuSn ends, before relaxing and in one cell of its face, in HoAuSn, HoAuSn at 2.3 Å", "Ag₂BaSnS₄ ends, before relaxing and in one cell of its face, in AgS₂, BaSn at 1.5 Å, AgS₂ at 3.0 Å", "Ag₂BaSnS₄ is chiral, and the search may have laid it in either hand", "the potential has no spin, and was given Y in place of Ho"], "other_endings": [], "bonding": "shortest distance across 2.61 Å (S–Au, the film's atom first); contacts within 1.17 times their covalent radii and 0.7 Å of both atoms' shortest: S–Au 3.2 per nm² at 2.61–2.80 Å, S–Ho 6.4 per nm² at 2.65–2.81 Å, Ag–Sn 3.2 per nm² at 2.65–3.05 Å, Ag–Au 1.1 per nm² at 2.87 Å, Ag–Ho 2.1 per nm² at 3.14–3.32 Å, Sn–Ho 1.1 per nm² at 3.36 Å", "structure": {"cell_A": [[0.0, 6.638, 0.0], [-14.081, 0.0, 0.0], [0.0, 0.0, 60.48]], "symbols": "Ho Au Sn Ho Au Sn Ho Au Sn Ho Au Sn Ho Au Sn Ho Au Sn Ho Au Sn Ho Au Sn Ho Au Sn Ho Au Sn Ho Au Sn Ho Au Sn Ho Au Sn Ho Au Sn Ho Au Sn Ho Au Sn Ho Au Sn Ho Au Sn Ho Au Sn Ho Au Sn Ho Au Sn Ho Au Sn Ho Au Sn Ho Au Sn Ho Au Sn Ho Au Sn Ho Au Sn Ho Au Sn Ho Au Sn Ho Au Sn Ag S S Ba Sn S S Ag Ag S S Ba Sn S S Ag Ag S S Ba Sn S S Ag Ag S S Ba Sn S S Ag Ag S S Ba Sn S S Ag Ag S S Ba Sn S S Ag Ag S S Ba Sn S S Ag Ag S S Ba Sn S S Ag Ag S S Ba Sn S S Ag Ag S S Ba Sn S S Ag Ag S S Ba Sn S S Ag Ag S S Ba Sn S S Ag", "substrate_atoms": 90, "positions_from_the_learned_potential_A": [[-7.04, 3.34, 6.87], [-9.39, 1.53, 6.84], [-7.04, 6.6, 6.66], [-9.39, 0.02, 9.19], [-7.04, 5.0, 9.22], [-9.39, 3.35, 9.19], [-7.04, 3.32, 11.58], [-9.39, 1.66, 11.58], [-7.04, 0.0, 11.58], [-9.39, 0.0, 13.93], [-7.04, 4.98, 13.93], [-9.39, 3.32, 13.93], [-7.04, 3.32, 16.27], [-9.39, 1.66, 16.27], [-7.04, 0.0, 16.27], [-9.39, 0.0, 18.62], [-7.04, 4.98, 18.62], [-9.39, 3.32, 18.62], [-7.04, 3.32, 20.97], [-9.39, 1.66, 20.97], [-7.04, 0.0, 20.97], [-9.39, 0.0, 23.31], [-7.04, 4.98, 23.31], [-9.39, 3.32, 23.31], [-7.08, 3.27, 25.65], [-9.4, 1.6, 25.75], [-7.05, 6.62, 25.66], [-9.39, 0.14, 28.27], [-7.09, 4.87, 27.94], [-9.38, 3.39, 28.1], [-2.35, 3.34, 6.87], [-4.69, 1.53, 6.84], [-2.35, 6.6, 6.66], [-4.69, 0.02, 9.19], [-2.35, 5.0, 9.22], [-4.69, 3.35, 9.19], [-2.35, 3.32, 11.58], [-4.69, 1.66, 11.58], [-2.35, 0.0, 11.58], [-4.69, 0.0, 13.93], [-2.35, 4.98, 13.93], [-4.69, 3.32, 13.93], [-2.35, 3.32, 16.27], [-4.69, 1.66, 16.27], [-2.35, 0.0, 16.27], [-4.69, 0.0, 18.62], [-2.35, 4.98, 18.62], [-4.69, 3.32, 18.62], [-2.35, 3.32, 20.97], [-4.69, 1.66, 20.97], [-2.35, 0.0, 20.97], [-4.69, 0.0, 23.31], [-2.35, 4.98, 23.31], [-4.69, 3.32, 23.31], [-2.32, 3.32, 25.64], [-4.7, 1.66, 25.7], [-2.33, 0.06, 25.72], [-4.87, 0.21, 28.23], [-2.37, 5.05, 27.91], [-4.72, 3.56, 27.91], [-11.74, 3.34, 6.87], [-0.0, 1.53, 6.84], [-11.74, 6.6, 6.66], [-14.08, 0.02, 9.19], [-11.73, 5.0, 9.22], [-0.0, 3.35, 9.19], [-11.73, 3.32, 11.58], [0.0, 1.66, 11.58], [-11.73, 0.0, 11.58], [0.0, 0.0, 13.93], [-11.73, 4.98, 13.93], [0.0, 3.32, 13.93], [-11.73, 3.32, 16.27], [0.0, 1.66, 16.27], [-11.73, 0.0, 16.27], [0.0, 0.0, 18.62], [-11.73, 4.98, 18.62], [0.0, 3.32, 18.62], [-11.73, 3.32, 20.97], [0.0, 1.66, 20.97], [-11.73, 0.0, 20.97], [0.0, 0.0, 23.31], [-11.73, 4.98, 23.31], [0.0, 3.32, 23.31], [-11.71, 3.3, 25.67], [-14.04, 1.62, 25.68], [-11.74, 6.63, 25.68], [-13.98, 0.14, 28.29], [-11.71, 4.88, 27.98], [-14.04, 3.37, 27.91], [-6.76, 6.41, 53.77], [-5.33, 4.52, 53.81], [-1.15, 1.65, 53.82], [-3.24, 6.4, 52.22], [-13.8, 3.08, 52.54], [-1.11, 4.37, 51.03], [-5.36, 1.79, 51.03], [-6.76, 6.4, 50.75], [-3.24, 3.08, 49.8], [-1.81, 1.09, 49.59], [-4.66, 5.07, 49.59], [-6.76, 3.08, 48.21], [-3.24, 6.4, 48.21], [-4.64, 1.09, 46.81], [-1.83, 5.06, 46.81], [-3.24, 3.08, 46.66], [-6.76, 6.4, 45.59], [-5.35, 4.41, 45.44], [-1.13, 1.75, 45.44], [-3.24, 6.4, 44.04], [-6.76, 3.08, 44.04], [-1.12, 4.41, 42.64], [-5.35, 1.74, 42.64], [-6.76, 6.4, 42.49], [-3.24, 3.08, 41.42], [-1.83, 1.09, 41.27], [-4.65, 5.07, 41.27], [-6.76, 3.08, 39.87], [-3.24, 6.4, 39.87], [-4.64, 1.09, 38.47], [-1.83, 5.06, 38.47], [-3.24, 3.08, 38.32], [-13.8, 6.4, 37.25], [-5.35, 4.41, 37.1], [-1.13, 1.75, 37.1], [-3.24, 6.4, 35.7], [-6.76, 3.08, 35.7], [-1.11, 4.42, 34.3], [-5.39, 1.74, 34.26], [-6.86, 6.46, 33.95], [-3.3, 3.12, 33.29], [-1.72, 1.21, 33.25], [-4.58, 5.13, 32.75], [-6.7, 3.0, 31.37], [-2.95, 6.51, 31.69], [-4.01, 1.61, 30.35], [-1.28, 5.46, 30.32], [-2.12, 2.42, 29.08], [-13.8, 6.41, 53.77], [-12.37, 4.52, 53.81], [-8.19, 1.65, 53.82], [-10.28, 6.4, 52.22], [-6.76, 3.08, 52.54], [-8.15, 4.37, 51.03], [-12.4, 1.79, 51.03], [-13.8, 6.4, 50.75], [-10.28, 3.08, 49.8], [-8.85, 1.09, 49.59], [-11.7, 5.07, 49.59], [-13.8, 3.08, 48.21], [-10.28, 6.4, 48.21], [-11.68, 1.09, 46.81], [-8.87, 5.06, 46.81], [-10.28, 3.08, 46.66], [-13.8, 6.4, 45.59], [-12.39, 4.41, 45.44], [-8.17, 1.75, 45.44], [-10.28, 6.4, 44.04], [-13.8, 3.08, 44.04], [-8.16, 4.41, 42.64], [-12.39, 1.74, 42.64], [-13.8, 6.4, 42.49], [-10.28, 3.08, 41.42], [-8.87, 1.09, 41.27], [-11.69, 5.07, 41.27], [-13.8, 3.08, 39.87], [-10.28, 6.4, 39.87], [-11.68, 1.09, 38.47], [-8.87, 5.06, 38.47], [-10.28, 3.08, 38.32], [-6.76, 6.4, 37.25], [-12.39, 4.41, 37.1], [-8.17, 1.75, 37.1], [-10.28, 6.4, 35.7], [-13.8, 3.08, 35.7], [-8.13, 4.41, 34.24], [-12.34, 1.72, 34.38], [-13.72, 6.36, 34.22], [-10.28, 3.04, 33.3], [-9.01, 1.06, 32.67], [-11.71, 5.04, 33.03], [-13.64, 3.01, 31.69], [-9.99, 5.64, 31.36], [-11.74, 0.41, 29.84], [-7.11, 0.2, 29.68], [-9.85, 2.29, 30.52]], "relaxed_positions_A": [[-7.04, 3.34, 6.87], [-9.39, 1.53, 6.84], [-7.04, 6.6, 6.66], [-9.39, 0.02, 9.19], [-7.04, 5.0, 9.22], [-9.39, 3.35, 9.19], [-7.04, 3.32, 11.58], [-9.39, 1.66, 11.58], [-7.04, 0.0, 11.58], [-9.39, 0.0, 13.93], [-7.04, 4.98, 13.93], [-9.39, 3.32, 13.93], [-7.04, 3.32, 16.27], [-9.39, 1.66, 16.27], [-7.04, 0.0, 16.27], [-9.39, 0.0, 18.62], [-7.04, 4.98, 18.62], [-9.39, 3.32, 18.62], [-7.04, 3.32, 20.97], [-9.39, 1.66, 20.97], [-7.04, 0.0, 20.97], [-9.39, 0.0, 23.31], [-7.04, 4.98, 23.31], [-9.39, 3.32, 23.31], [-7.09, 3.27, 25.65], [-9.41, 1.62, 25.7], [-7.05, 6.63, 25.63], [-9.4, 0.18, 28.22], [-7.11, 4.9, 27.88], [-9.4, 3.42, 28.07], [-2.35, 3.34, 6.87], [-4.69, 1.53, 6.84], [-2.35, 6.6, 6.66], [-4.69, 0.02, 9.19], [-2.35, 5.0, 9.22], [-4.69, 3.35, 9.19], [-2.35, 3.32, 11.58], [-4.69, 1.66, 11.58], [-2.35, 0.0, 11.58], [-4.69, 0.0, 13.93], [-2.35, 4.98, 13.93], [-4.69, 3.32, 13.93], [-2.35, 3.32, 16.27], [-4.69, 1.66, 16.27], [-2.35, 0.0, 16.27], [-4.69, 0.0, 18.62], [-2.35, 4.98, 18.62], [-4.69, 3.32, 18.62], [-2.35, 3.32, 20.97], [-4.69, 1.66, 20.97], [-2.35, 0.0, 20.97], [-4.69, 0.0, 23.31], [-2.35, 4.98, 23.31], [-4.69, 3.32, 23.31], [-2.32, 3.32, 25.65], [-4.7, 1.67, 25.67], [-2.33, 0.07, 25.67], [-4.87, 0.21, 28.19], [-2.36, 5.08, 27.86], [-4.72, 3.59, 27.84], [-11.74, 3.34, 6.87], [-0.0, 1.53, 6.84], [-11.74, 6.6, 6.66], [-14.08, 0.02, 9.19], [-11.73, 5.0, 9.22], [-0.0, 3.35, 9.19], [-11.73, 3.32, 11.58], [0.0, 1.66, 11.58], [-11.73, 0.0, 11.58], [0.0, 0.0, 13.93], [-11.73, 4.98, 13.93], [0.0, 3.32, 13.93], [-11.73, 3.32, 16.27], [0.0, 1.66, 16.27], [-11.73, 0.0, 16.27], [0.0, 0.0, 18.62], [-11.73, 4.98, 18.62], [0.0, 3.32, 18.62], [-11.73, 3.32, 20.97], [0.0, 1.66, 20.97], [-11.73, 0.0, 20.97], [0.0, 0.0, 23.31], [-11.73, 4.98, 23.31], [0.0, 3.32, 23.31], [-11.71, 3.32, 25.67], [-14.05, 1.64, 25.64], [-11.75, 6.65, 25.65], [-14.0, 0.14, 28.22], [-11.7, 4.95, 27.91], [-14.0, 3.37, 27.89], [-6.77, 6.4, 53.72], [-5.34, 4.51, 53.76], [-1.16, 1.64, 53.77], [-3.25, 6.39, 52.17], [-13.81, 3.07, 52.48], [-1.12, 4.36, 50.97], [-5.38, 1.78, 50.98], [-6.77, 6.39, 50.69], [-3.25, 3.07, 49.74], [-1.83, 1.08, 49.53], [-4.67, 5.06, 49.53], [-6.77, 3.07, 48.16], [-3.25, 6.39, 48.16], [-4.66, 1.08, 46.75], [-1.84, 5.05, 46.76], [-3.25, 3.07, 46.61], [-6.77, 6.39, 45.54], [-5.36, 4.4, 45.39], [-1.14, 1.74, 45.39], [-3.25, 6.39, 43.99], [-6.77, 3.07, 43.99], [-1.14, 4.4, 42.58], [-5.36, 1.73, 42.58], [-6.77, 6.39, 42.44], [-3.25, 3.07, 41.37], [-1.84, 1.08, 41.22], [-4.66, 5.06, 41.22], [-6.77, 3.07, 39.82], [-3.25, 6.39, 39.82], [-4.66, 1.08, 38.41], [-1.84, 5.05, 38.41], [-3.25, 3.07, 38.26], [-13.81, 6.39, 37.2], [-5.36, 4.4, 37.05], [-1.14, 1.74, 37.05], [-3.25, 6.39, 35.65], [-6.77, 3.07, 35.64], [-1.12, 4.41, 34.25], [-5.39, 1.73, 34.21], [-6.86, 6.44, 33.88], [-3.32, 3.13, 33.27], [-1.74, 1.21, 33.22], [-4.6, 5.14, 32.7], [-6.71, 2.99, 31.3], [-2.92, 6.49, 31.65], [-3.99, 1.58, 30.31], [-1.26, 5.46, 30.25], [-2.14, 2.46, 29.01], [-13.81, 6.4, 53.72], [-12.38, 4.51, 53.76], [-8.2, 1.64, 53.77], [-10.29, 6.39, 52.17], [-6.77, 3.07, 52.48], [-8.16, 4.36, 50.97], [-12.42, 1.78, 50.98], [-13.81, 6.39, 50.69], [-10.29, 3.07, 49.74], [-8.87, 1.08, 49.53], [-11.71, 5.06, 49.53], [-13.81, 3.07, 48.16], [-10.29, 6.39, 48.16], [-11.7, 1.08, 46.75], [-8.88, 5.05, 46.76], [-10.29, 3.07, 46.61], [-13.81, 6.39, 45.54], [-12.4, 4.4, 45.39], [-8.18, 1.74, 45.39], [-10.29, 6.39, 43.99], [-13.81, 3.07, 43.99], [-8.18, 4.4, 42.58], [-12.4, 1.73, 42.58], [-13.81, 6.39, 42.44], [-10.29, 3.07, 41.37], [-8.88, 1.08, 41.22], [-11.7, 5.06, 41.22], [-13.81, 3.07, 39.82], [-10.29, 6.39, 39.82], [-11.7, 1.08, 38.41], [-8.88, 5.05, 38.41], [-10.29, 3.07, 38.26], [-6.77, 6.39, 37.2], [-12.4, 4.4, 37.05], [-8.18, 1.74, 37.05], [-10.29, 6.39, 35.65], [-13.81, 3.07, 35.64], [-8.14, 4.4, 34.18], [-12.33, 1.72, 34.34], [-13.74, 6.36, 34.16], [-10.31, 3.04, 33.22], [-9.02, 1.05, 32.64], [-11.72, 5.04, 32.96], [-13.65, 2.98, 31.63], [-10.0, 5.67, 31.31], [-11.74, 0.41, 29.75], [-7.11, 0.22, 29.61], [-9.86, 2.31, 30.48]], "largest_force_eV_per_A": 0.014}, "notes_on_the_results": {"warnings": ["r²SCAN all but closes HoAuSn's gap, so its edges are less sure.", "The joined cell has rearranged, moving an atom of S in Ag₂BaSnS₄ by 2.6 Å, and another search could end elsewhere.", "The crystals have begun to react or mix, and the values include that. These atoms have lost at least half of their shortest bonds to their own crystal, and are bonded to the other: 2 S of Ag₂BaSnS₄ (from Ag to Au) and 1 Ag of Ag₂BaSnS₄ (from S to Sn)."]}, "run_times": ["structure search with the learned potential PET-MAD and D3 (186 atoms): 453 s on 16 vCPUs (AMD EPYC).", "r²SCAN+rVV10 potentials and edges of a bulk crystal in our DFT code, 2 runs (3 to 8 atoms): 5 to 7 s each on 16 vCPUs (AMD EPYC).", "HSE06 band edges of a bulk crystal in our DFT code (3 atoms): 20 s on 16 vCPUs (AMD EPYC).", "HSE06 band edges of a bulk crystal in our DFT code (8 atoms): 9 s on 16 vCPUs (AMD EPYC).", "r²SCAN+rVV10 relaxation of a slab in our DFT code, 3 runs (90 to 186 atoms): 164 to 1,412 s each on 16 vCPUs (Intel Xeon).", "r²SCAN+rVV10 single point of a slab in our DFT code, 3 runs (90 to 186 atoms): 167 to 628 s each on 16 vCPUs (Intel Xeon)."]}